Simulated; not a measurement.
{"material": "P6/mmm NbB₂(10-11) on P4mm BaTiO₃(100)", "family": "metals on semiconductors and insulators", "design": {"substrate": "BaTiO3", "film": "NbB2", "fit": 1}, "method": "One abrupt interface between two stoichiometric slabs in vacuum, at 0 K, with the film strained to the substrate. Indices are on the axes of each space group's standard setting. Each crystal was relaxed beforehand in r²SCAN+rVV10 in VASP. The learned potential PET-MAD ranked its faces and endings, and with D3 chose the arrangement, and but for magnetic metals and some other magnets set the film's thinning and inner displacements and each slab's far face, which DFT holds as they are. r²SCAN+rVV10 in our DFT code (PAW, 480 eV, dipole correction) relaxed up to 6 Å on each side of the interface, and the same atoms of each slab alone, for up to three pairs of endings. The values are those of the pair with the highest work of separation less the cost of its two cuts, which is the potential's less what the bare slabs gain in DFT. Band edges are those of the unstrained bulk crystals in HSE06, plus any spin–orbit shift from r²SCAN in VASP, lined up by the atoms' potentials in each slab's middle, and followed to the interface along any field there.", "check_against_measurements": {"summary": "The barriers were compared with published measurements on 249 pairs, whatever face was measured and with a pair's two barriers related by its measured gap, and were 0.45 eV off for electrons and 0.53 for holes (root mean square), with the largest misses on wide gaps. Their differences between two substrates under one metal beat predicting none, though for electrons only narrowly without the gaps of over 5 eV, but those between two metals on one substrate didn't: they were 0.44 eV off against 0.38, though 70% of those measured at 0.2 eV or more had the right sign. The works were compared with those of 62 pairs, mostly from liquid drops on ceramics or glass and then raised by 28% (the median by which the solid metals' calculated surface energies exceed their liquids' measured surface tensions), and were 0.76 J/m² too high on average, most of all on nitrides, SiC and diamond, and their differences were worse than predicting none (1.04 against 0.54 J/m²). The dipole is unchecked. Where two metals' barriers were calculated to differ by 0.65 eV or more, the measured difference was typically a third of that, so a ranking of metals is the calculation's, and may not hold in real contacts. The 25 electron barriers that were calculated at 0.6 eV or less, with 1.5 eV or more for holes, were 0.5 eV too low on average. About a fifth of the library was added after this comparison: most of its magnets, ordered alloys and semimetals, every crystal of over 24 atoms, and those with Pr, Nd or a noble gas. Eleven electron barriers with those metals, seven of them Cr's, were then 0.77 eV off, or 0.43 without Cr on BN, which was 2.2 eV too low. Three more were stopped unfinished.", "properties": {"electron barrier": {"bar": "missed, with an error in a change of substrate of 0.63 eV, against a bar of 0.40 and 1.31 for predicting no change", "least_change_taken_as_resolved": "0.65 eV"}, "hole barrier": {"bar": "missed, with an error in a change of substrate of 0.80 eV, against a bar of 0.40 and 1.71 for predicting no change", "least_change_taken_as_resolved": "0.8 eV"}}, "failed": {"a barrier's change between two metals on one substrate": "an error of 0.44 eV, against a bar of 0.40 and 0.38 for predicting no change", "work of separation": "an error in a change of 1.04 J/m², against a bar of 0.45 and 0.54 for predicting no change"}}, "known_limit": "Against measurements of liquid metals on crystals with a gap, this method's works of separation did worse than predicting no change. They are those of ideal, clean faces, and can be many times the measured ones, above all on diamond, SiC and nitrides.", "warnings": ["Nothing tests how far the two crystals would react in time, or whether this interface could be grown. Other faces, endings or oxygen contents can give very different values."], "caution": "Some of these results are doubtful; see the notes after them.", "substrate": {"formula": "BaTiO3", "space_group": "P4mm", "lattice_lengths_A": [3.976, 3.976, 4.038], "face": "(100)", "cells_in_the_ending": 1, "outer_planes_before_relaxing": "TiO₂, BaO at 2.0 Å", "on_the_relaxed_bare_face": "each element's outermost atom lies at a depth of 0.0 Å for O, 0.1 Å for Ti and 1.9 Å for Ba", "hse06_gap_eV": 3.28, "r2scan_rvv10_gap_without_spin_orbit_coupling_eV": 2.21, "spin_orbit_coupling_included": true, "bare_ionisation_energy_eV": 7.46, "bare_electron_affinity_eV": 4.17}, "film": {"formula": "NbB2", "space_group": "P6/mmm", "lattice_lengths_A": [3.098, 3.098, 3.32], "face": "(10-11)", "cells_in_the_ending": 1, "outer_planes_before_relaxing": "B, Nb at 0.3 Å, B at 0.7 Å, B at 2.1 Å", "on_the_relaxed_bare_face": "each element's outermost atom lies at a depth of 0.0 Å for B and 0.4 Å for Nb", "note": "The lattice lengths are the unstrained crystal's, and the bare levels the strained film's.", "bare_work_function_eV": 4.43}, "fit": "6 cells of NbB₂(10-11) on 5 of BaTiO₃(100), with [10-1-2] along [02-1], in 80.3 Å² and 233 atoms; the film is strained by +4.5% and −3.2% in the plane and +0.4% along its normal", "values": {"electron_barrier_eV": 0.27, "hole_barrier_eV": 3.01, "work_of_separation_J_per_m2": 1.57, "shortest_distance_across_A": 2.11, "interface_dipole_eV": -0.02}, "standard_errors": {"electron_barrier_eV": 0.2, "hole_barrier_eV": 0.2, "interface_dipole_eV": 0.2}, "definitions": {"electron_barrier_eV": "The substrate's conduction edge less the Fermi level.", "hole_barrier_eV": "The Fermi level less the substrate's valence edge.", "work_of_separation_J_per_m2": "The energy to part the interface into two relaxed slabs, with the film still strained.", "shortest_distance_across_A": "The shortest distance between an atom of the substrate and one of the film.", "interface_dipole_eV": "How far joining raises the film's levels against the substrate's, from where a common vacuum level puts them.", "standard_errors": "Rough allowances for tied endings, a field in a slab, charge in r²SCAN's bands or a semimetal's gap on the k-mesh. They aren't statistical, and leave out the method's own error."}, "search": ["the learned potential PET-MAD, with D3's dispersion, relaxed 32 placings of 2 pairs of endings, and has a work of separation of 1.88 J/m² for this one", "BaTiO₃ ends, before relaxing and in one cell of its face, in TiO₂, BaO at 2.0 Å", "NbB₂ ends, before relaxing and in one cell of its face, in B, Nb at 0.3 Å, B at 0.7 Å, B at 2.1 Å"], "other_endings": ["in the same DFT with BaTiO₃ ending in BaO, TiO₂ at 2.0 Å, which ranks 0.66 J/m² behind: electron barrier 1.08 eV, hole barrier 2.20 eV, dipole +2.80 eV and work of separation 0.91 J/m², with a bare ionisation energy of 3.83 eV for BaTiO₃ and Nb–O nearest across (its joined cell's furthest atom, of O, moved 1.03 Å; less sure, for the start of a reaction or of mixing)"], "bonding": "shortest distance across 2.11 Å (Nb–O, the film's atom first); contacts within 1.17 times their covalent radii and 0.7 Å of both atoms' shortest: Nb–O 7.5 per nm² at 2.11–2.32 Å, B–Ti 7.5 per nm² at 2.28–2.83 Å", "structure": {"cell_A": [[-7.952, 4.038, 0.0], [-3.976, -8.076, 0.0], [0.0, 0.0, 44.8]], "symbols": "Ba O Ti O O Ba O Ti O O Ba O Ti O O Ba O Ti O O Ba O Ti O O Ba O Ti O O Ba O Ti O O Ba O Ti O O Ba O Ti O O Ba O Ti O O Ba O Ti O O Ba O Ti O O Ba O Ti O O Ba O Ti O O Ba O Ti O O Ba O Ti O O Ba O Ti O O Ba O Ti O O Ba O Ti O O Ba O Ti O O Ba O Ti O O Ba O Ti O O Ba O Ti O O Ba O Ti O O Ba O Ti O O B Nb B B Nb B B Nb B B Nb B B Nb B B Nb B B Nb B B Nb B B Nb B B Nb B B Nb B B Nb B B Nb B B Nb B B Nb B B Nb B B Nb B B Nb B B Nb B B Nb B B Nb B B Nb B B Nb B B Nb B B Nb B B Nb B B Nb B B Nb B B Nb B B Nb B B Nb B B Nb B B Nb B B Nb B B Nb B B Nb B", "substrate_atoms": 125, "positions_from_the_learned_potential_A": [[-7.94, -4.02, 6.97], [-5.97, -2.07, 6.93], [-5.95, -1.96, 8.82], [-5.97, -0.07, 8.83], [-7.96, -2.06, 8.84], [-7.95, -4.02, 10.88], [-5.97, -2.07, 10.87], [-5.96, -1.95, 12.84], [-5.96, -0.08, 12.84], [-7.95, -2.06, 12.84], [-7.95, -4.03, 14.83], [-5.96, -2.06, 14.83], [-5.96, -1.95, 16.82], [-5.96, -0.08, 16.82], [-7.95, -2.06, 16.82], [-7.95, -4.03, 18.8], [-5.96, -2.06, 18.8], [-5.98, -1.96, 20.74], [-5.94, -0.11, 20.78], [-7.92, -2.08, 20.82], [-8.01, -3.95, 22.81], [-5.93, -1.97, 22.93], [-5.84, -2.09, 24.91], [-6.12, 0.06, 25.02], [-7.98, -2.07, 25.02], [-7.94, 0.02, 6.97], [-5.97, 1.97, 6.93], [-5.95, 2.07, 8.82], [-9.94, -4.11, 8.83], [-7.96, 1.98, 8.84], [-7.95, 0.01, 10.88], [-5.97, 1.97, 10.87], [-5.96, 2.09, 12.84], [-9.94, -4.12, 12.84], [-7.95, 1.97, 12.84], [-7.95, 0.01, 14.83], [-5.96, 1.97, 14.83], [-5.96, 2.09, 16.82], [-9.94, -4.12, 16.82], [-7.95, 1.97, 16.82], [-7.95, 0.01, 18.8], [-5.96, 1.97, 18.8], [-6.01, 2.09, 20.74], [-9.94, -4.12, 20.79], [-7.94, 1.97, 20.79], [-7.92, -0.08, 22.77], [-5.97, 1.95, 22.7], [-5.91, 1.94, 24.58], [-9.7, -4.36, 25.03], [-7.94, 2.03, 24.51], [-3.97, -4.02, 6.97], [-2.0, -2.07, 6.93], [-1.97, -1.96, 8.82], [-1.99, -0.07, 8.83], [-3.98, -2.06, 8.84], [-3.97, -4.02, 10.88], [-1.99, -2.07, 10.87], [-1.99, -1.95, 12.84], [-1.99, -0.08, 12.84], [-3.98, -2.06, 12.84], [-3.98, -4.03, 14.83], [-1.99, -2.06, 14.83], [-1.99, -1.95, 16.82], [-1.99, -0.08, 16.82], [-3.98, -2.06, 16.82], [-3.98, -4.03, 18.8], [-1.99, -2.06, 18.8], [-2.0, -1.94, 20.76], [-1.97, -0.1, 20.77], [-3.96, -2.09, 20.79], [-3.99, -4.02, 22.78], [-2.03, -1.99, 22.78], [-1.79, -2.04, 24.69], [-1.97, -0.09, 24.97], [-3.89, -2.24, 24.93], [-3.97, 0.02, 6.97], [-5.97, -6.11, 6.93], [-5.95, -6.0, 8.82], [-5.97, -4.11, 8.83], [-3.98, 1.98, 8.84], [-3.97, 0.01, 10.88], [-5.97, -6.1, 10.87], [-5.96, -5.99, 12.84], [-5.96, -4.12, 12.84], [-3.98, 1.97, 12.84], [-3.98, 0.01, 14.83], [-5.96, -6.1, 14.83], [-5.96, -5.99, 16.82], [-5.96, -4.12, 16.82], [-3.98, 1.97, 16.82], [-3.98, 0.01, 18.8], [-5.96, -6.1, 18.8], [-6.04, -5.98, 20.78], [-5.96, -4.12, 20.82], [-3.95, 1.97, 20.8], [-3.95, -0.08, 22.77], [-5.87, -6.18, 22.72], [-6.11, -5.91, 24.64], [-6.07, -4.09, 24.53], [-3.97, 1.87, 24.46], [-3.97, -8.06, 6.97], [-9.95, -2.07, 6.93], [-9.92, -1.96, 8.82], [-9.94, -0.07, 8.83], [-3.98, -6.1, 8.84], [-3.97, -8.06, 10.88], [-9.94, -2.07, 10.87], [-9.94, -1.95, 12.84], [-9.94, -0.08, 12.84], [-3.98, -6.1, 12.84], [-3.98, -8.06, 14.83], [-9.94, -2.06, 14.83], [-9.94, -1.95, 16.82], [-9.94, -0.08, 16.82], [-3.98, -6.1, 16.82], [-3.98, -8.06, 18.8], [-9.94, -2.06, 18.8], [-10.0, -1.96, 20.72], [-9.91, -0.11, 20.82], [-3.91, -6.1, 20.79], [-3.97, -8.03, 22.82], [-9.98, -2.14, 22.95], [-9.99, -1.79, 24.85], [-9.88, -0.01, 24.6], [-4.1, -5.88, 24.99], [-4.68, -0.39, 37.87], [-5.65, 1.79, 37.5], [-3.42, 0.66, 37.44], [-2.42, 0.15, 35.86], [-4.79, -0.33, 35.5], [-2.56, -1.46, 35.16], [-4.85, 1.38, 33.76], [-2.61, 0.24, 33.41], [-5.03, -0.21, 33.07], [-3.98, -0.74, 31.67], [-5.08, 1.5, 31.32], [-2.83, 0.36, 30.97], [-6.47, 0.52, 29.56], [-4.22, -0.62, 29.27], [-5.3, 1.61, 28.85], [-4.26, 1.1, 27.37], [-6.64, 0.57, 27.14], [-4.38, -0.52, 26.98], [-7.33, -5.78, 37.87], [-8.3, -3.6, 37.5], [-6.07, -4.73, 37.44], [-5.07, -5.24, 35.86], [-7.44, -5.72, 35.5], [-5.21, -6.85, 35.16], [-7.5, -4.0, 33.76], [-5.26, -5.14, 33.41], [-7.68, -5.6, 33.07], [-6.63, -6.13, 31.67], [-7.72, -3.89, 31.31], [-5.48, -5.03, 30.97], [-9.12, -4.87, 29.56], [-6.86, -6.01, 29.23], [-7.95, -3.78, 28.86], [-6.93, -4.31, 27.41], [-9.37, -4.73, 27.13], [-6.98, -5.91, 26.9], [-7.99, 2.97, 37.87], [-4.98, -6.96, 37.5], [-10.71, -4.06, 37.44], [-9.7, -4.57, 35.86], [-8.1, 3.03, 35.5], [-5.87, 1.9, 35.16], [-4.19, -7.37, 33.76], [-9.9, -4.47, 33.41], [-8.34, 3.15, 33.07], [-7.3, 2.62, 31.67], [-4.42, -7.25, 31.31], [-10.12, -4.36, 30.97], [-1.83, -0.16, 29.54], [-7.52, 2.72, 29.26], [-4.63, -7.16, 28.83], [-11.54, -3.67, 27.39], [-2.08, -0.04, 27.03], [-7.66, 2.78, 26.9], [-6.0, -3.08, 37.87], [-6.97, -0.9, 37.5], [-4.74, -2.04, 37.44], [-3.74, -2.55, 35.86], [-6.11, -3.03, 35.5], [-3.88, -4.16, 35.16], [-6.17, -1.31, 33.76], [-3.93, -2.45, 33.41], [-6.35, -2.9, 33.07], [-5.31, -3.44, 31.67], [-6.4, -1.2, 31.32], [-4.16, -2.34, 30.97], [-7.79, -2.18, 29.57], [-5.54, -3.32, 29.23], [-6.63, -1.09, 28.87], [-5.61, -1.6, 27.44], [-8.0, -2.06, 27.1], [-5.75, -3.22, 26.93], [-10.64, -2.41, 37.87], [-3.66, -4.27, 37.5], [-9.38, -1.36, 37.44], [-8.38, -1.87, 35.86], [-10.75, -2.35, 35.5], [-8.52, -3.48, 35.16], [-2.86, -4.68, 33.76], [-8.57, -1.78, 33.41], [-10.99, -2.23, 33.07], [-9.95, -2.76, 31.67], [-3.09, -4.56, 31.31], [-8.8, -1.66, 30.97], [-4.47, -5.54, 29.55], [-10.19, -2.64, 29.25], [-3.31, -4.43, 28.85], [-10.21, -0.91, 27.43], [-4.58, -5.5, 27.13], [-10.32, -2.55, 27.0], [-9.32, 0.28, 37.87], [-2.33, -1.58, 37.5], [-8.06, 1.33, 37.44], [-7.05, 0.82, 35.86], [-9.42, 0.34, 35.5], [-7.19, -0.79, 35.16], [-1.54, -1.99, 33.76], [-7.25, 0.91, 33.41], [-9.67, 0.46, 33.07], [-8.62, -0.07, 31.67], [-1.77, -1.86, 31.3], [-7.47, 1.03, 30.98], [-3.15, -2.84, 29.54], [-8.85, 0.05, 29.25], [-1.99, -1.76, 28.81], [-8.93, 1.75, 27.32], [-3.48, -2.67, 27.08], [-9.0, 0.12, 26.9]], "relaxed_positions_A": [[-7.94, -4.02, 6.97], [-5.97, -2.07, 6.93], [-5.95, -1.96, 8.82], [-5.97, -0.07, 8.83], [-7.96, -2.06, 8.84], [-7.95, -4.02, 10.88], [-5.97, -2.07, 10.87], [-5.96, -1.95, 12.84], [-5.96, -0.08, 12.84], [-7.95, -2.06, 12.84], [-7.95, -4.03, 14.83], [-5.96, -2.06, 14.83], [-5.96, -1.95, 16.82], [-5.96, -0.08, 16.82], [-7.95, -2.06, 16.82], [-7.95, -4.03, 18.8], [-5.96, -2.06, 18.8], [-5.98, -1.94, 20.84], [-5.95, -0.09, 20.77], [-7.94, -2.07, 20.82], [-8.01, -3.94, 22.84], [-5.93, -1.98, 22.81], [-5.82, -2.04, 25.01], [-6.11, 0.02, 24.99], [-8.01, -2.06, 25.03], [-7.94, 0.02, 6.97], [-5.97, 1.97, 6.93], [-5.95, 2.07, 8.82], [-9.94, -4.11, 8.83], [-7.96, 1.98, 8.84], [-7.95, 0.01, 10.88], [-5.97, 1.97, 10.87], [-5.96, 2.09, 12.84], [-9.94, -4.12, 12.84], [-7.95, 1.97, 12.84], [-7.95, 0.01, 14.83], [-5.96, 1.97, 14.83], [-5.96, 2.09, 16.82], [-9.94, -4.12, 16.82], [-7.95, 1.97, 16.82], [-7.95, 0.01, 18.8], [-5.96, 1.97, 18.8], [-6.0, 2.09, 20.76], [-9.94, -4.13, 20.79], [-7.94, 1.97, 20.79], [-7.91, -0.08, 22.79], [-5.96, 1.95, 22.7], [-5.89, 1.94, 24.57], [-9.7, -4.39, 25.04], [-7.93, 2.01, 24.49], [-3.97, -4.02, 6.97], [-2.0, -2.07, 6.93], [-1.97, -1.96, 8.82], [-1.99, -0.07, 8.83], [-3.98, -2.06, 8.84], [-3.97, -4.02, 10.88], [-1.99, -2.07, 10.87], [-1.99, -1.95, 12.84], [-1.99, -0.08, 12.84], [-3.98, -2.06, 12.84], [-3.98, -4.03, 14.83], [-1.99, -2.06, 14.83], [-1.99, -1.95, 16.82], [-1.99, -0.08, 16.82], [-3.98, -2.06, 16.82], [-3.98, -4.03, 18.8], [-1.99, -2.06, 18.8], [-2.0, -1.93, 20.76], [-1.97, -0.1, 20.76], [-3.95, -2.08, 20.78], [-4.0, -4.01, 22.8], [-2.03, -1.96, 22.77], [-1.8, -2.01, 24.64], [-1.97, -0.11, 24.98], [-3.89, -2.23, 24.91], [-3.97, 0.02, 6.97], [-5.97, -6.11, 6.93], [-5.95, -6.0, 8.82], [-5.97, -4.11, 8.83], [-3.98, 1.98, 8.84], [-3.97, 0.01, 10.88], [-5.97, -6.1, 10.87], [-5.96, -5.99, 12.84], [-5.96, -4.12, 12.84], [-3.98, 1.97, 12.84], [-3.98, 0.01, 14.83], [-5.96, -6.1, 14.83], [-5.96, -5.99, 16.82], [-5.96, -4.12, 16.82], [-3.98, 1.97, 16.82], [-3.98, 0.01, 18.8], [-5.96, -6.1, 18.8], [-6.02, -5.97, 20.78], [-5.96, -4.13, 20.81], [-3.95, 1.97, 20.79], [-3.96, -0.07, 22.78], [-5.87, -6.19, 22.72], [-6.09, -5.91, 24.61], [-6.07, -4.09, 24.54], [-3.96, 1.86, 24.45], [-3.97, -8.06, 6.97], [-9.95, -2.07, 6.93], [-9.92, -1.96, 8.82], [-9.94, -0.07, 8.83], [-3.98, -6.1, 8.84], [-3.97, -8.06, 10.88], [-9.94, -2.07, 10.87], [-9.94, -1.95, 12.84], [-9.94, -0.08, 12.84], [-3.98, -6.1, 12.84], [-3.98, -8.06, 14.83], [-9.94, -2.06, 14.83], [-9.94, -1.95, 16.82], [-9.94, -0.08, 16.82], [-3.98, -6.1, 16.82], [-3.98, -8.06, 18.8], [-9.94, -2.06, 18.8], [-9.98, -1.95, 20.76], [-9.92, -0.11, 20.83], [-3.92, -6.1, 20.78], [-3.95, -8.02, 22.84], [-9.98, -2.12, 22.94], [-9.99, -1.76, 24.86], [-9.9, 0.01, 24.56], [-4.11, -5.89, 24.97], [-4.74, -0.37, 37.9], [-5.71, 1.81, 37.52], [-3.48, 0.68, 37.46], [-2.48, 0.16, 35.88], [-4.85, -0.32, 35.52], [-2.62, -1.44, 35.19], [-4.91, 1.4, 33.79], [-2.67, 0.26, 33.44], [-5.09, -0.19, 33.09], [-4.05, -0.72, 31.69], [-5.14, 1.52, 31.35], [-2.87, 0.37, 31.0], [-6.48, 0.52, 29.59], [-4.22, -0.64, 29.31], [-5.3, 1.6, 28.87], [-4.26, 1.09, 27.35], [-6.64, 0.54, 27.16], [-4.38, -0.54, 27.0], [-7.39, -5.76, 37.9], [-8.36, -3.58, 37.52], [-6.13, -4.71, 37.46], [-5.13, -5.22, 35.88], [-7.5, -5.7, 35.52], [-5.27, -6.83, 35.19], [-7.56, -3.98, 33.79], [-5.32, -5.12, 33.44], [-7.74, -5.58, 33.09], [-6.7, -6.11, 31.69], [-7.79, -3.87, 31.35], [-5.53, -5.02, 31.0], [-9.12, -4.88, 29.6], [-6.84, -6.02, 29.25], [-7.95, -3.79, 28.89], [-6.93, -4.32, 27.44], [-9.35, -4.76, 27.18], [-6.98, -5.92, 26.92], [-8.05, 2.99, 37.9], [-5.05, -6.94, 37.52], [-10.77, -4.04, 37.46], [-9.77, -4.55, 35.88], [-8.16, 3.05, 35.52], [-5.93, 1.92, 35.19], [-4.25, -7.35, 33.79], [-9.96, -4.45, 33.44], [-8.4, 3.17, 33.09], [-7.36, 2.64, 31.69], [-4.48, -7.23, 31.34], [-10.16, -4.34, 31.0], [-1.84, -0.17, 29.58], [-7.52, 2.72, 29.31], [-4.63, -7.17, 28.88], [-11.55, -3.68, 27.4], [-2.04, -0.07, 27.1], [-7.67, 2.78, 26.94], [-6.06, -3.06, 37.9], [-7.03, -0.88, 37.52], [-4.81, -2.02, 37.46], [-3.8, -2.53, 35.88], [-6.17, -3.01, 35.52], [-3.94, -4.14, 35.19], [-6.24, -1.29, 33.79], [-4.0, -2.43, 33.44], [-6.42, -2.88, 33.09], [-5.37, -3.42, 31.69], [-6.46, -1.18, 31.34], [-4.2, -2.33, 31.0], [-7.81, -2.18, 29.6], [-5.56, -3.32, 29.26], [-6.64, -1.1, 28.9], [-5.6, -1.61, 27.47], [-8.0, -2.08, 27.14], [-5.75, -3.24, 26.94], [-10.7, -2.39, 37.9], [-3.72, -4.25, 37.52], [-9.45, -1.34, 37.46], [-8.44, -1.85, 35.88], [-10.81, -2.33, 35.52], [-8.58, -3.46, 35.19], [-2.92, -4.66, 33.79], [-8.64, -1.76, 33.44], [-11.05, -2.21, 33.09], [-10.01, -2.74, 31.69], [-3.16, -4.54, 31.35], [-8.84, -1.65, 31.0], [-4.48, -5.55, 29.59], [-10.19, -2.65, 29.26], [-3.31, -4.45, 28.89], [-10.21, -0.93, 27.45], [-4.57, -5.52, 27.18], [-10.32, -2.57, 27.01], [-9.38, 0.3, 37.9], [-2.4, -1.56, 37.52], [-8.12, 1.35, 37.46], [-7.12, 0.84, 35.88], [-9.49, 0.36, 35.52], [-7.26, -0.77, 35.19], [-1.6, -1.97, 33.79], [-7.31, 0.93, 33.44], [-9.73, 0.48, 33.09], [-8.68, -0.05, 31.69], [-1.83, -1.85, 31.34], [-7.51, 1.04, 31.01], [-3.16, -2.85, 29.58], [-8.86, 0.04, 29.3], [-2.0, -1.76, 28.85], [-8.93, 1.73, 27.33], [-3.46, -2.69, 27.14], [-8.99, 0.1, 26.94]], "largest_force_eV_per_A": 0.073}, "notes_on_the_results": {"warnings": ["The Fermi level has reached r²SCAN's own conduction band, whose carriers hold it back, so the barriers are less sure. The edges are read just behind the relaxed atoms."]}, "run_times": ["structure search with the learned potential PET-MAD and D3 (233 atoms): 383 s on 16 vCPUs (Intel Xeon).", "r²SCAN+rVV10 potentials and edges of a bulk crystal in our DFT code (5 atoms): 7 s on 16 vCPUs (Intel Xeon).", "HSE06 band edges of a bulk crystal in our DFT code (5 atoms): 14 s on 16 vCPUs (Intel Xeon).", "r²SCAN+rVV10 relaxation of a slab in our DFT code, 5 runs (108 to 233 atoms): 78 to 2,950 s each on 16 vCPUs (AMD EPYC, Intel Xeon).", "r²SCAN+rVV10 single point of a slab in our DFT code, 2 runs (233 atoms): 319 to 549 s each on 60 vCPUs (Intel Xeon).", "r²SCAN+rVV10 single point of a slab in our DFT code, 3 runs (108 to 125 atoms): 121 to 461 s each on 16 vCPUs (AMD EPYC, Intel Xeon)."]}